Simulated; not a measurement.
{"material": "amorphous Si₇₂Sc₁₅Ti₇Ta₆ oxynitride with 37% N", "family": "silicate, aluminate and oxynitride glasses", "design": {"Al": 0, "Mg": 0, "Sr": 0, "La": 0, "Y": 0, "Sc": 15, "Ta": 6, "Ti": 7, "nitrogen": 37}, "nominal_atomic_percent": {"Si": 27.17, "Sc": 5.66, "Ti": 2.64, "Ta": 2.26, "O": 39.23, "N": 23.04}, "method": "One small cell of this glass, which a learned potential quenched from the melt. r²SCAN in the DFT code relaxed the atoms without spin, in a cell whose volume the potential had set, and HSE06 was run on the result. A gap lies between a cell's highest filled and lowest empty levels at Γ, so tail and defect states count. The formation energy is from the elements' crystals and O₂ and N₂ molecules, with no correction. The quench is many orders of magnitude faster than any real melt's, and the glass has no hydrogen or pores, so a deposited film may be denser or lighter. This composition may crystallise, unmix or lose nitrogen when it is really melted.", "check_against_measurements": "None of these values has been checked against measurements.", "atoms_in_the_cell": {"N": 18, "O": 32, "Sc": 4, "Si": 22, "Ta": 2, "Ti": 2}, "shows_crystalline_order": false, "formation_energy_ev_per_atom": -2.265, "r2scan_gap_ev": 2.567, "hse06_gap_ev": 3.66, "relaxation": {"converged": true, "steps": 8, "energy_change_ev": -0.203, "largest_force_left_ev_per_angstrom": 0.027}, "structure_from_the_learned_potential": {"cubic_cell_side_angstrom": 10.115, "positions_angstrom": {"N": [[5.172, 9.416, 2.144], [9.469, 6.039, 7.54], [2.907, 7.652, 2.511], [5.98, 4.31, 4.057], [7.341, 8.328, 4.104], [6.357, 9.818, 9.225], [9.78, 6.252, 1.369], [8.022, 8.459, 0.993], [2.441, 9.858, 6.386], [5.001, 1.846, 3.261], [5.858, 6.399, 2.123], [1.063, 6.004, 3.801], [2.013, 2.246, 7.273], [2.019, 7.185, 7.707], [3.023, 3.836, 4.2], [8.88, 3.279, 0.52], [8.157, 5.285, 3.509], [9.954, 0.902, 5.752]], "O": [[9.552, 3.289, 7.927], [4.809, 8.153, 7.698], [8.945, 0.618, 9.754], [3.108, 7.18, 5.105], [7.172, 9.226, 6.773], [9.21, 1.569, 3.189], [6.524, 4.023, 1.279], [0.343, 3.99, 2.732], [1.37, 4.86, 8.835], [2.933, 9.715, 0.73], [7.316, 0.815, 4.876], [9.964, 7.865, 9.3], [4.818, 1.494, 0.597], [1.514, 0.272, 8.883], [3.591, 4.908, 7.436], [4.47, 2.571, 5.699], [0.963, 8.619, 4.436], [0.464, 9.126, 1.2], [8.348, 3.119, 5.212], [0.984, 1.584, 0.945], [5.115, 9.399, 5.285], [3.613, 6.193, 9.72], [6.509, 2.456, 9.133], [7.182, 0.872, 1.45], [7.254, 5.276, 6.316], [2.459, 4.687, 1.69], [4.205, 0.957, 8.232], [7.389, 4.844, 8.959], [10.114, 8.694, 6.871], [7.137, 7.233, 8.308], [2.798, 0.092, 3.305], [1.109, 4.51, 6.184]], "Sc": [[0.522, 4.416, 0.622], [10.004, 1.423, 7.832], [3.853, 6.159, 1.483], [3.912, 0.685, 4.755]], "Si": [[1.441, 0.093, 0.445], [1.987, 7.43, 3.922], [1.859, 4.559, 3.216], [0.316, 7.446, 7.831], [7.648, 9.919, 0.196], [0.237, 4.604, 7.535], [9.625, 7.829, 0.759], [7.485, 4.463, 4.922], [6.653, 4.991, 2.604], [9.73, 5.593, 2.942], [6.344, 8.596, 7.998], [7.327, 3.622, 10.001], [6.764, 9.437, 5.218], [5.452, 1.194, 9.257], [2.666, 0.796, 7.757], [0.762, 9.596, 5.727], [4.692, 3.219, 4.133], [2.721, 5.844, 8.468], [3.436, 9.217, 2.208], [8.752, 1.58, 4.752], [5.543, 0.993, 1.962], [7.773, 5.855, 7.763]], "Ta": [[6.647, 8.118, 2.417], [2.815, 3.622, 6.275]], "Ti": [[9.272, 1.721, 1.369], [3.355, 8.122, 6.628]]}}, "structure_relaxed_by_dft": {"cubic_cell_side_angstrom": 10.115, "positions_angstrom": {"N": [[5.128, 9.422, 2.162], [9.481, 6.036, 7.49], [2.838, 7.647, 2.495], [5.987, 4.291, 4.057], [7.317, 8.328, 4.048], [6.37, 9.806, 9.188], [9.811, 6.249, 1.398], [8.039, 8.446, 0.954], [2.431, 9.856, 6.398], [4.992, 1.843, 3.248], [5.844, 6.403, 2.145], [1.058, 5.986, 3.836], [2.016, 2.267, 7.338], [2.027, 7.19, 7.646], [3.038, 3.844, 4.22], [8.892, 3.272, 0.537], [8.164, 5.263, 3.526], [9.93, 0.92, 5.767]], "O": [[9.576, 3.31, 7.903], [4.806, 8.119, 7.692], [8.95, 0.623, 9.717], [3.134, 7.228, 5.067], [7.162, 9.134, 6.732], [9.12, 1.616, 3.201], [6.533, 4.029, 1.284], [0.369, 4.004, 2.713], [1.388, 4.889, 8.832], [2.933, 9.74, 0.751], [7.283, 0.797, 4.906], [10.023, 7.796, 9.307], [4.814, 1.49, 0.573], [1.523, 0.277, 8.901], [3.627, 4.935, 7.441], [4.471, 2.581, 5.697], [0.916, 8.608, 4.467], [0.471, 9.115, 1.191], [8.325, 3.119, 5.27], [0.963, 1.564, 0.981], [5.086, 9.375, 5.293], [3.597, 6.257, 9.711], [6.534, 2.44, 9.137], [7.179, 0.853, 1.41], [7.224, 5.282, 6.322], [2.497, 4.715, 1.713], [4.231, 0.952, 8.205], [7.431, 4.829, 8.96], [10.09, 8.742, 6.913], [7.146, 7.207, 8.332], [2.767, 0.067, 3.35], [1.176, 4.507, 6.175]], "Sc": [[0.542, 4.454, 0.634], [10.0, 1.442, 7.843], [3.853, 6.195, 1.475], [3.928, 0.68, 4.735]], "Si": [[1.434, 0.092, 0.459], [1.951, 7.436, 3.932], [1.882, 4.567, 3.235], [0.333, 7.447, 7.806], [7.67, 9.897, 0.159], [0.28, 4.617, 7.514], [9.631, 7.82, 0.754], [7.472, 4.46, 4.934], [6.658, 5.008, 2.619], [9.734, 5.573, 2.969], [6.336, 8.556, 7.98], [7.334, 3.62, 10.011], [6.737, 9.399, 5.19], [5.472, 1.18, 9.246], [2.669, 0.797, 7.774], [0.734, 9.605, 5.738], [4.693, 3.213, 4.127], [2.738, 5.881, 8.454], [3.392, 9.213, 2.232], [8.704, 1.587, 4.77], [5.526, 0.991, 1.947], [7.785, 5.84, 7.754]], "Ta": [[6.609, 8.142, 2.374], [2.867, 3.621, 6.315]], "Ti": [[9.251, 1.708, 1.384], [3.386, 8.15, 6.57]]}}, "run_times": ["a learned potential's quench at 7 K/ps in LAMMPS, 4 melts to a run, 4 runs (400 to 403 atoms): 4,776 to 5,727 s each on 4 vCPUs (AMD EPYC).", "a learned potential's quench of 6 small cells in LAMMPS (82 atoms): 373 s on 4 vCPUs (AMD EPYC).", "r²SCAN relaxation, 6 runs (77 to 82 atoms): 51 to 88 s each on 16 vCPUs (AMD EPYC, Intel Xeon).", "r²SCAN single point, 6 runs (77 to 82 atoms): 9 to 15 s each on 16 vCPUs (Intel Xeon).", "HSE06 single point, 6 runs (77 to 82 atoms): 15 to 36 s each on 16 vCPUs (Intel Xeon)."]}